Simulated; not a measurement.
{"formula": "Mn2Pd8S", "space_group": "P4/mmm", "property": "plasma frequency and Fermi velocity", "method": {"name": "r²SCAN", "program": "The DFT code and BoltzTraP2 26.3.1", "known_error": "In our tests on 28 metals, its plasma frequencies missed the measured ones by 13% in the median and were mostly too high, most of all in the magnets Fe and FeSn, at 1.7 and 2.6 times the measured."}, "notes": ["BoltzTraP2 interpolated the bands from 315 irreducible k-points. The sums over the Fermi surface are at 300 K, without spin–orbit coupling. The plasma frequency is Drude's, unscreened. All electrons are taken to have one mean free path λ, which isn't calculated. Correlations that make electrons heavier are left out.", "These are the figures of the magnetic order that is given, and can change much with that order.", "The remaining notes are on the crystal's structure and ground state.", "r²SCAN can give a metal moments that are too large, or that the real one lacks, and can choose the wrong order."], "structure": {"cell": {"a": 3.922, "c": 10.745}, "sites": [["Mn", "2g", 0, 0, 0.3227], ["Pd", "2e", 0, 0.5, 0.5], ["Pd", "2h", 0.5, 0.5, 0.318], ["Pd", "4i", 0, 0.5, 0.1362], ["S", "1c", 0.5, 0.5, 0]], "relaxed_in": "r²SCAN", "starting_structure": "a guess, made by putting other elements into another crystal's structure, and relaxing or resizing it with learned potentials"}, "values": {"plasma_frequency_eV": 3.76, "rms_fermi_velocity_1e5_m_per_s": 4.34, "resistivity_times_mean_free_path_1e-16_ohm_m2": 17.0, "lowest_plasma_frequency_eV": 3.55, "highest_plasma_frequency_eV": 4.15, "resistivity_times_mean_free_path_along_best_axis_1e-16_ohm_m2": 14.6, "resistivity_times_mean_free_path_along_worst_axis_1e-16_ohm_m2": 18.6, "spin_polarisation_of_current_percent": 18}, "ground_state": {"method": "r²SCAN", "program": "dft", "energy_above_hull_meV_per_atom": 1, "magnetic_order": "ferromagnetic"}, "notes_on_the_results": {"notes": ["The plasma frequency is 3.55 eV in the ab plane and 4.15 along c, with a root mean square of 3.76.", "The resistivity times λ is 18.6 × 10⁻¹⁶ Ω m² in the ab plane and 14.6 along c, with a harmonic mean of 17.0.", "The mean plasma frequency is 2.90 eV for the majority spin and 2.40 eV for the minority spin, which add in squares. In these sums the two spins have 0.23 and 0.20 states per eV and atom, with root-mean-square velocities of 4.57 and 4.06 × 10⁵ m/s. With one relaxation time, the current's spin polarisation is 18%, in favour of the majority spin."]}, "run_times": {"this_property": ["r²SCAN single point with band energies, 5 runs (11 atoms, 648 k-points, spin-polarised): from 15 s (bands at 56 k-points) to 58 s (bands at 320 k-points) on 16 vCPUs (AMD EPYC), summing to 2.7 min.", "BoltzTraP2, band interpolation and Boltzmann transport, 3 runs (11 atoms, 15 bands): from 9 s (56 irreducible k-points) to 12 s (132 irreducible k-points) on 4 vCPUs (AMD EPYC), summing to 30 s.", "Together these used 45 vCPU-minutes."]}}